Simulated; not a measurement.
{"material": "Ia-3 Mg₃P₂(100) on Pnnm OsAs₂(101)", "family": "junctions of semiconductors and insulators", "design": {"substrate": "OsAs2", "film": "Mg3P2", "fit": 1}, "method": "One abrupt interface between two stoichiometric slabs in vacuum, at 0 K, with the film strained to the substrate. Indices are on the axes of each space group's standard setting. Each crystal was relaxed beforehand in r²SCAN+rVV10 in VASP. The learned potential PET-MAD ranked its faces and endings, and with D3 chose the arrangement, and but for magnetic metals and some other magnets set the film's thinning and inner displacements and each slab's far face, which DFT holds as they are. r²SCAN+rVV10 in our DFT code (PAW, 480 eV, dipole correction) relaxed up to 6 Å on each side of the interface, and the same atoms of each slab alone, for up to three pairs of endings. The values are those of the pair with the highest work of separation less the cost of its two cuts, which is the potential's less what the bare slabs gain in DFT. Band edges are those of the unstrained bulk crystals in HSE06, plus any spin–orbit shift from r²SCAN in VASP, lined up by the atoms' potentials in each slab's middle, and followed to the interface along any field there.", "check_against_measurements": {"summary": "The valence offsets were compared with published measurements on 103 pairs, whatever face was measured, and the conduction offsets on 40, many of them derived from measured gaps. They were 0.91 and 0.93 eV off (root mean square). Half of the valence offsets were within 0.38 eV, but 19 missed by over 1 eV, and the worst by 3.9 eV. Sorted afterwards, those with a face that is said to be made neutral by a partly filled plane, or with a warning of a field, did no better than predicting no change, and those with a gap of over 6 eV were about 1.2 eV off. The work and the dipole are unchecked. About a fifth of the library was added after this comparison: most of its magnets, ordered alloys and semimetals, every crystal of over 24 atoms, and those with Pr, Nd or a noble gas.", "properties": {"valence offset": {"bar": "missed, with a mean error in a change of 0.92 eV, against a bar of 0.35 and 1.76 for predicting no change", "least_change_taken_as_resolved": "0.95 eV"}, "conduction offset": {"bar": "missed, with a mean error in a change of 0.70 eV, against a bar of 0.35 and 1.42 for predicting no change", "least_change_taken_as_resolved": "0.95 eV"}}}, "warnings": ["Only those faces of Mg₃P₂ that have small cells were tried, so it may have one of lower energy.", "Nothing tests how far the two crystals would react in time, or whether this interface could be grown. Other faces, endings or oxygen contents can give very different values."], "caution": "Some of these results are doubtful; see the notes after them.", "substrate": {"formula": "OsAs2", "space_group": "Pnnm", "lattice_lengths_A": [5.411, 6.197, 3.027], "face": "(101)", "cells_in_the_ending": 1, "outer_planes_before_relaxing": "As₂, Os₂ at 0.5 Å, As₂ at 0.9 Å, As₂ at 2.6 Å", "on_the_relaxed_bare_face": "each element's outermost atom lies at a depth of 0.0 Å for As and 0.5 Å for Os", "hse06_gap_eV": 1.25, "r2scan_rvv10_gap_without_spin_orbit_coupling_eV": 0.81, "spin_orbit_coupling_included": true, "bare_ionisation_energy_eV": 5.37, "bare_electron_affinity_eV": 4.11}, "film": {"formula": "Mg3P2", "space_group": "Ia-3", "lattice_lengths_A": [11.969, 11.969, 11.969], "face": "(100)", "cells_in_the_ending": 1, "outer_planes_before_relaxing": "Mg, P₄ at 1.6 Å, Mg₇ at 2.8 Å (the cut goes through a plane of Mg₈, and leaves it partly filled, with Mg)", "on_the_relaxed_bare_face": "each element's outermost atom lies at a depth of 0.0 Å for Mg and 0.8 Å for P", "note": "The lattice lengths are the unstrained crystal's, and the bare levels the strained film's.", "hse06_gap_eV": 2.23, "r2scan_rvv10_gap_without_spin_orbit_coupling_eV": 1.91, "spin_orbit_coupling_included": false, "bare_ionisation_energy_eV": 5.63, "bare_electron_affinity_eV": 3.39}, "fit": "1 cell of Mg₃P₂(100) on 4 of OsAs₂(101), with [010] along [010], in 153.7 Å² and 376 atoms; the film is strained by +3.6% and +3.5% in the plane and −3.1% along its normal", "values": {"valence_offset_eV": -0.84, "conduction_offset_eV": 0.14, "work_of_separation_J_per_m2": 1.74, "shortest_distance_across_A": 2.25, "interface_dipole_eV": -0.58, "alignment": "between types I and II, as the two conduction edges are nearly level"}, "standard_errors": {}, "definitions": {"valence_offset_eV": "The film's valence edge less the substrate's.", "conduction_offset_eV": "The film's conduction edge less the substrate's.", "work_of_separation_J_per_m2": "The energy to part the interface into two relaxed slabs, with the film still strained.", "shortest_distance_across_A": "The shortest distance between an atom of the substrate and one of the film.", "interface_dipole_eV": "How far joining raises the film's levels against the substrate's, from where a common vacuum level puts them."}, "search": ["the learned potential PET-MAD, with D3's dispersion, relaxed 48 placings of 2 pairs of endings, and has a work of separation of 1.68 J/m² for this one", "OsAs₂ ends, before relaxing and in one cell of its face, in As₂, Os₂ at 0.5 Å, As₂ at 0.9 Å, As₂ at 2.6 Å", "Mg₃P₂ ends, before relaxing and in one cell of its face, in Mg, P₄ at 1.6 Å, Mg₇ at 2.8 Å (the cut goes through a plane of Mg₈, and leaves it partly filled, with Mg)"], "other_endings": [], "bonding": "shortest distance across 2.25 Å (P–As, the film's atom first); contacts within 1.17 times their covalent radii and 0.7 Å of both atoms' shortest: P–As 2.6 per nm² at 2.25–2.39 Å, P–Os 2.6 per nm² at 2.46–2.51 Å, Mg–As 5.9 per nm² at 2.53–3.03 Å, Mg–Os 3.9 per nm² at 2.70–3.08 Å", "structure": {"cell_A": [[12.393, 0.0, 0.0], [0.0, 12.401, 0.0], [0.0, 0.0, 60.48]], "symbols": "As As Os Os As As As As Os Os As As As As Os Os As As As As Os Os As As As As Os Os As As As As Os Os As As As As Os Os As As As As Os Os As As As As Os Os As As As As Os Os As As As As Os Os As As As As Os Os As As As As Os Os As As As As Os Os As As As As Os Os As As As As Os Os As As As As Os Os As As As As Os Os As As As As Os Os As As As As Os Os As As As As Os Os As As As As Os Os As As As As Os Os As As As As Os Os As As As As Os Os As As As As Os Os As As As As Os Os As As As As Os Os As As As As Os Os As As As As Os Os As As As As Os Os As As As As Os Os As As As As Os Os As As As As Os Os As As As As Os Os As As As As Os Os As As Mg P P P P Mg Mg Mg Mg Mg Mg Mg Mg Mg Mg Mg P P P P P P P P Mg Mg Mg Mg Mg Mg Mg Mg Mg Mg Mg Mg P P P P P P P P Mg Mg Mg Mg Mg Mg Mg Mg Mg Mg Mg Mg P P P P P P P P Mg Mg Mg Mg Mg Mg Mg Mg Mg Mg Mg Mg P P P P P P P P Mg Mg Mg Mg Mg Mg Mg Mg Mg Mg Mg Mg P P P P P P P P Mg Mg Mg Mg Mg Mg Mg Mg Mg Mg Mg Mg P P P P P P P P Mg Mg Mg Mg Mg Mg Mg Mg Mg Mg Mg Mg P P P P P P P P Mg Mg Mg Mg Mg Mg Mg Mg Mg Mg Mg P P P P Mg", "substrate_atoms": 216, "positions_from_the_learned_potential_A": [[2.25, 4.87, 6.64], [0.85, 1.77, 6.64], [0.08, 5.75, 7.13], [3.01, 2.65, 7.13], [3.94, 0.38, 7.24], [5.35, 3.48, 7.24], [2.27, 3.38, 9.25], [0.82, 0.28, 9.25], [12.38, 4.18, 9.68], [3.11, 1.08, 9.68], [3.94, 5.02, 10.1], [5.36, 1.91, 10.1], [2.27, 1.86, 11.86], [0.83, 4.96, 11.86], [0.0, 2.67, 12.31], [3.1, 5.77, 12.31], [3.93, 3.47, 12.76], [5.37, 0.37, 12.76], [2.27, 0.38, 14.51], [0.83, 3.48, 14.51], [0.0, 1.19, 14.96], [3.1, 4.29, 14.96], [3.93, 2.0, 15.41], [5.37, 5.1, 15.41], [2.27, 5.11, 17.15], [0.83, 2.01, 17.15], [0.0, 5.91, 17.6], [3.1, 2.81, 17.6], [3.93, 0.52, 18.05], [5.37, 3.62, 18.05], [2.27, 3.63, 19.79], [0.83, 0.53, 19.79], [0.0, 4.43, 20.24], [3.1, 1.33, 20.24], [3.93, 5.24, 20.69], [5.37, 2.14, 20.69], [2.27, 2.15, 22.43], [0.83, 5.25, 22.43], [0.0, 2.96, 22.88], [3.1, 6.06, 22.88], [3.93, 3.76, 23.33], [5.37, 0.66, 23.33], [2.26, 0.63, 25.09], [0.84, 3.72, 25.1], [0.0, 1.46, 25.51], [3.1, 4.55, 25.53], [3.92, 2.24, 25.99], [5.38, 5.38, 25.96], [2.2, 5.2, 27.88], [0.84, 2.17, 27.89], [12.36, 12.3, 28.11], [3.13, 2.97, 28.12], [3.87, 0.7, 28.8], [5.39, 3.74, 28.42], [2.25, 11.07, 6.64], [0.85, 7.97, 6.64], [0.08, 11.95, 7.13], [3.01, 8.85, 7.13], [3.94, 6.58, 7.24], [5.35, 9.68, 7.24], [2.27, 9.58, 9.25], [0.82, 6.48, 9.25], [12.38, 10.38, 9.68], [3.11, 7.29, 9.68], [3.94, 11.22, 10.1], [5.36, 8.11, 10.1], [2.27, 8.06, 11.86], [0.83, 11.16, 11.86], [0.0, 8.87, 12.31], [3.1, 11.97, 12.31], [3.93, 9.67, 12.76], [5.37, 6.57, 12.76], [2.27, 6.59, 14.51], [0.83, 9.69, 14.51], [0.0, 7.39, 14.96], [3.1, 10.49, 14.96], [3.93, 8.2, 15.41], [5.37, 11.3, 15.41], [2.27, 11.31, 17.15], [0.83, 8.21, 17.15], [0.0, 12.11, 17.6], [3.1, 9.01, 17.6], [3.93, 6.72, 18.05], [5.37, 9.82, 18.05], [2.27, 9.83, 19.79], [0.83, 6.73, 19.79], [0.0, 10.63, 20.24], [3.1, 7.53, 20.24], [3.93, 11.44, 20.69], [5.37, 8.34, 20.69], [2.27, 8.35, 22.43], [0.83, 11.45, 22.43], [0.0, 9.16, 22.88], [3.1, 12.26, 22.88], [3.93, 9.96, 23.33], [5.37, 6.86, 23.33], [2.27, 6.83, 25.1], [0.84, 9.92, 25.09], [0.0, 7.66, 25.55], [3.1, 10.76, 25.52], [3.93, 8.49, 25.99], [5.35, 11.54, 26.01], [2.27, 11.44, 27.83], [0.85, 8.35, 27.86], [12.34, 6.13, 28.13], [3.12, 9.19, 28.15], [3.92, 6.87, 28.46], [5.41, 10.06, 28.82], [8.44, 4.87, 6.64], [7.04, 1.77, 6.64], [6.28, 5.75, 7.13], [9.21, 2.65, 7.13], [10.14, 0.38, 7.24], [11.54, 3.48, 7.24], [8.47, 3.38, 9.25], [7.02, 0.28, 9.25], [6.19, 4.18, 9.68], [9.3, 1.08, 9.68], [10.14, 5.02, 10.1], [11.55, 1.91, 10.1], [8.47, 1.86, 11.86], [7.03, 4.96, 11.86], [6.2, 2.67, 12.31], [9.3, 5.77, 12.31], [10.12, 3.47, 12.76], [11.56, 0.37, 12.76], [8.47, 0.38, 14.51], [7.03, 3.48, 14.51], [6.2, 1.19, 14.96], [9.3, 4.29, 14.96], [10.12, 2.0, 15.41], [11.56, 5.1, 15.41], [8.47, 5.11, 17.15], [7.03, 2.01, 17.15], [6.2, 5.91, 17.6], [9.3, 2.81, 17.6], [10.12, 0.52, 18.05], [11.56, 3.62, 18.05], [8.47, 3.63, 19.79], [7.03, 0.53, 19.79], [6.2, 4.43, 20.24], [9.3, 1.33, 20.24], [10.12, 5.24, 20.69], [11.56, 2.14, 20.69], [8.47, 2.15, 22.43], [7.03, 5.25, 22.43], [6.2, 2.96, 22.88], [9.3, 6.06, 22.88], [10.12, 3.76, 23.33], [11.56, 0.66, 23.33], [8.47, 0.64, 25.06], [7.04, 3.74, 25.06], [6.2, 1.44, 25.51], [9.3, 4.56, 25.52], [10.14, 2.28, 25.95], [11.57, 5.35, 25.98], [8.51, 5.26, 27.87], [7.12, 2.14, 27.67], [6.17, 12.32, 28.13], [9.34, 2.98, 28.11], [10.12, 0.7, 28.46], [11.62, 3.86, 28.63], [8.44, 11.07, 6.64], [7.04, 7.97, 6.64], [6.28, 11.95, 7.13], [9.21, 8.85, 7.13], [10.14, 6.58, 7.24], [11.54, 9.68, 7.24], [8.47, 9.58, 9.25], [7.02, 6.48, 9.25], [6.19, 10.38, 9.68], [9.3, 7.29, 9.68], [10.14, 11.22, 10.1], [11.55, 8.11, 10.1], [8.47, 8.06, 11.86], [7.03, 11.16, 11.86], [6.2, 8.87, 12.31], [9.3, 11.97, 12.31], [10.12, 9.67, 12.76], [11.56, 6.57, 12.76], [8.47, 6.59, 14.51], [7.03, 9.69, 14.51], [6.2, 7.39, 14.96], [9.3, 10.49, 14.96], [10.12, 8.2, 15.41], [11.56, 11.3, 15.41], [8.47, 11.31, 17.15], [7.03, 8.21, 17.15], [6.2, 12.11, 17.6], [9.3, 9.01, 17.6], [10.12, 6.72, 18.05], [11.56, 9.82, 18.05], [8.47, 9.83, 19.79], [7.03, 6.73, 19.79], [6.2, 10.63, 20.24], [9.3, 7.53, 20.24], [10.12, 11.44, 20.69], [11.56, 8.34, 20.69], [8.47, 8.35, 22.43], [7.03, 11.45, 22.43], [6.2, 9.16, 22.88], [9.3, 12.26, 22.88], [10.12, 9.96, 23.33], [11.56, 6.86, 23.33], [8.46, 6.83, 25.1], [7.01, 9.93, 25.1], [6.2, 7.66, 25.54], [9.29, 10.74, 25.53], [10.12, 8.45, 26.01], [11.59, 11.55, 25.96], [8.4, 11.44, 27.72], [7.0, 8.36, 27.92], [6.19, 6.05, 28.15], [9.29, 9.17, 28.2], [10.16, 6.96, 28.61], [11.52, 10.0, 28.64], [10.97, 6.78, 53.84], [6.2, 11.03, 53.01], [0.02, 5.29, 52.76], [9.36, 8.08, 52.67], [3.14, 1.93, 52.43], [7.78, 6.69, 51.3], [1.34, 3.43, 51.77], [5.21, 0.54, 51.89], [10.91, 9.41, 51.29], [1.46, 6.61, 51.3], [4.87, 9.84, 51.43], [10.35, 0.91, 50.9], [2.02, 0.53, 50.79], [10.84, 6.28, 50.95], [4.34, 3.22, 50.69], [7.84, 9.98, 51.61], [6.26, 1.87, 49.88], [12.34, 1.91, 49.92], [0.03, 8.09, 49.81], [6.23, 8.12, 49.95], [9.62, 11.17, 49.95], [2.81, 5.06, 49.86], [9.0, 5.05, 49.85], [3.37, 11.11, 49.81], [10.75, 3.63, 48.68], [1.65, 9.75, 48.69], [7.76, 0.22, 48.72], [4.65, 6.46, 48.74], [10.78, 9.4, 48.28], [7.86, 6.81, 48.33], [4.59, 0.55, 48.44], [1.67, 3.26, 48.37], [4.89, 9.7, 48.26], [11.14, 0.3, 48.13], [7.5, 3.51, 48.45], [1.4, 6.48, 48.16], [3.12, 8.09, 47.24], [9.32, 1.89, 47.25], [0.03, 4.69, 46.97], [6.23, 5.28, 46.97], [6.22, 11.48, 46.97], [0.02, 10.89, 46.97], [3.12, 1.88, 46.7], [9.32, 8.09, 46.7], [1.34, 0.28, 45.7], [7.54, 9.7, 45.69], [11.1, 6.47, 45.69], [4.9, 3.49, 45.69], [7.89, 0.58, 45.58], [10.75, 3.19, 45.58], [1.69, 9.4, 45.58], [4.56, 6.78, 45.58], [7.83, 6.42, 45.23], [4.62, 0.22, 45.23], [10.81, 9.75, 45.23], [1.63, 3.55, 45.23], [0.03, 8.09, 44.07], [6.22, 8.09, 44.08], [6.22, 1.89, 44.07], [0.02, 1.89, 44.07], [3.42, 4.99, 44.08], [9.03, 11.19, 44.07], [2.83, 11.19, 44.07], [9.62, 4.98, 44.07], [4.62, 9.75, 42.92], [7.83, 3.56, 42.91], [1.64, 6.42, 42.91], [10.81, 0.22, 42.91], [4.55, 3.19, 42.57], [1.7, 0.58, 42.56], [10.76, 6.78, 42.56], [7.88, 9.4, 42.57], [11.11, 3.49, 42.45], [4.9, 6.47, 42.45], [1.35, 9.7, 42.46], [7.54, 0.28, 42.45], [9.32, 1.89, 41.44], [3.13, 8.09, 41.45], [6.22, 10.89, 41.18], [0.03, 11.48, 41.17], [0.03, 5.28, 41.18], [6.22, 4.69, 41.17], [9.32, 8.09, 40.9], [3.13, 1.89, 40.9], [7.54, 6.48, 39.9], [1.35, 3.5, 39.89], [4.91, 0.27, 39.89], [11.1, 9.7, 39.9], [4.55, 9.39, 39.78], [7.89, 3.2, 39.78], [1.7, 6.78, 39.78], [10.76, 0.58, 39.78], [1.64, 0.22, 39.43], [10.81, 6.42, 39.44], [4.61, 3.55, 39.43], [7.83, 9.75, 39.43], [6.23, 1.88, 38.27], [0.03, 1.89, 38.28], [0.02, 8.09, 38.27], [6.22, 8.09, 38.27], [9.62, 11.19, 38.28], [2.83, 4.99, 38.27], [9.03, 4.99, 38.27], [3.42, 11.19, 38.27], [10.81, 3.55, 37.12], [1.63, 9.76, 37.11], [7.84, 0.22, 37.12], [4.61, 6.42, 37.11], [10.75, 9.39, 36.77], [7.89, 6.78, 36.77], [4.56, 0.58, 36.77], [1.69, 3.2, 36.77], [4.91, 9.69, 36.66], [11.1, 0.27, 36.65], [7.54, 3.5, 36.66], [1.34, 6.48, 36.65], [3.12, 8.09, 35.65], [9.32, 1.89, 35.65], [0.03, 4.69, 35.38], [6.23, 5.28, 35.37], [6.22, 11.48, 35.38], [0.02, 10.89, 35.37], [3.12, 1.88, 35.1], [9.32, 8.09, 35.1], [1.4, 0.25, 34.06], [7.54, 9.68, 34.13], [11.18, 6.51, 33.98], [4.74, 3.62, 34.02], [7.82, 0.55, 33.9], [10.79, 3.22, 34.04], [1.7, 9.36, 34.0], [4.6, 6.84, 34.02], [7.93, 6.39, 33.69], [4.62, 0.24, 33.69], [10.83, 9.69, 33.6], [1.6, 3.59, 33.68], [0.05, 8.13, 32.51], [6.43, 8.07, 32.45], [6.08, 2.0, 32.6], [0.19, 1.89, 32.41], [3.15, 5.21, 32.51], [8.93, 11.03, 32.45], [2.96, 11.17, 32.49], [9.74, 5.0, 32.51], [4.73, 9.69, 31.38], [7.89, 3.58, 31.87], [1.05, 6.47, 30.86], [10.71, 0.29, 31.76], [3.81, 3.64, 30.72], [1.92, 0.52, 30.76], [8.48, 8.74, 30.83], [10.99, 3.4, 31.03], [4.98, 6.53, 31.08], [1.4, 9.68, 31.04], [7.88, 11.66, 30.25], [9.07, 1.74, 30.28], [3.08, 7.99, 30.28], [12.23, 11.39, 30.31], [6.4, 4.76, 30.21], [6.27, 1.61, 30.19]], "relaxed_positions_A": [[2.25, 4.87, 6.64], [0.85, 1.77, 6.64], [0.08, 5.75, 7.13], [3.01, 2.65, 7.13], [3.94, 0.38, 7.24], [5.35, 3.48, 7.24], [2.27, 3.38, 9.25], [0.82, 0.28, 9.25], [12.38, 4.18, 9.68], [3.11, 1.08, 9.68], [3.94, 5.02, 10.1], [5.36, 1.91, 10.1], [2.27, 1.86, 11.86], [0.83, 4.96, 11.86], [0.0, 2.67, 12.31], [3.1, 5.77, 12.31], [3.93, 3.47, 12.76], [5.37, 0.37, 12.76], [2.27, 0.38, 14.51], [0.83, 3.48, 14.51], [0.0, 1.19, 14.96], [3.1, 4.29, 14.96], [3.93, 2.0, 15.41], [5.37, 5.1, 15.41], [2.27, 5.11, 17.15], [0.83, 2.01, 17.15], [0.0, 5.91, 17.6], [3.1, 2.81, 17.6], [3.93, 0.52, 18.05], [5.37, 3.62, 18.05], [2.27, 3.63, 19.79], [0.83, 0.53, 19.79], [0.0, 4.43, 20.24], [3.1, 1.33, 20.24], [3.93, 5.24, 20.69], [5.37, 2.14, 20.69], [2.27, 2.15, 22.43], [0.83, 5.25, 22.43], [0.0, 2.96, 22.88], [3.1, 6.06, 22.88], [3.93, 3.76, 23.33], [5.37, 0.66, 23.33], [2.26, 0.66, 25.08], [0.84, 3.76, 25.09], [0.01, 1.48, 25.52], [3.09, 4.57, 25.53], [3.93, 2.28, 25.95], [5.37, 5.39, 25.94], [2.21, 5.2, 27.88], [0.87, 2.15, 27.86], [12.35, 12.33, 28.1], [3.15, 2.95, 28.15], [3.91, 0.74, 28.59], [5.41, 3.76, 28.44], [2.25, 11.07, 6.64], [0.85, 7.97, 6.64], [0.08, 11.95, 7.13], [3.01, 8.85, 7.13], [3.94, 6.58, 7.24], [5.35, 9.68, 7.24], [2.27, 9.58, 9.25], [0.82, 6.48, 9.25], [12.38, 10.38, 9.68], [3.11, 7.29, 9.68], [3.94, 11.22, 10.1], [5.36, 8.11, 10.1], [2.27, 8.06, 11.86], [0.83, 11.16, 11.86], [0.0, 8.87, 12.31], [3.1, 11.97, 12.31], [3.93, 9.67, 12.76], [5.37, 6.57, 12.76], [2.27, 6.59, 14.51], [0.83, 9.69, 14.51], [0.0, 7.39, 14.96], [3.1, 10.49, 14.96], [3.93, 8.2, 15.41], [5.37, 11.3, 15.41], [2.27, 11.31, 17.15], [0.83, 8.21, 17.15], [0.0, 12.11, 17.6], [3.1, 9.01, 17.6], [3.93, 6.72, 18.05], [5.37, 9.82, 18.05], [2.27, 9.83, 19.79], [0.83, 6.73, 19.79], [0.0, 10.63, 20.24], [3.1, 7.53, 20.24], [3.93, 11.44, 20.69], [5.37, 8.34, 20.69], [2.27, 8.35, 22.43], [0.83, 11.45, 22.43], [0.0, 9.16, 22.88], [3.1, 12.26, 22.88], [3.93, 9.96, 23.33], [5.37, 6.86, 23.33], [2.27, 6.85, 25.1], [0.83, 9.95, 25.09], [0.0, 7.68, 25.55], [3.09, 10.79, 25.53], [3.93, 8.49, 25.94], [5.35, 11.58, 25.91], [2.21, 11.44, 27.84], [0.84, 8.36, 27.85], [12.33, 6.12, 28.13], [3.15, 9.24, 28.13], [3.92, 6.89, 28.44], [5.37, 10.07, 28.52], [8.44, 4.87, 6.64], [7.04, 1.77, 6.64], [6.28, 5.75, 7.13], [9.21, 2.65, 7.13], [10.14, 0.38, 7.24], [11.54, 3.48, 7.24], [8.47, 3.38, 9.25], [7.02, 0.28, 9.25], [6.19, 4.18, 9.68], [9.3, 1.08, 9.68], [10.14, 5.02, 10.1], [11.55, 1.91, 10.1], [8.47, 1.86, 11.86], [7.03, 4.96, 11.86], [6.2, 2.67, 12.31], [9.3, 5.77, 12.31], [10.12, 3.47, 12.76], [11.56, 0.37, 12.76], [8.47, 0.38, 14.51], [7.03, 3.48, 14.51], [6.2, 1.19, 14.96], [9.3, 4.29, 14.96], [10.12, 2.0, 15.41], [11.56, 5.1, 15.41], [8.47, 5.11, 17.15], [7.03, 2.01, 17.15], [6.2, 5.91, 17.6], [9.3, 2.81, 17.6], [10.12, 0.52, 18.05], [11.56, 3.62, 18.05], [8.47, 3.63, 19.79], [7.03, 0.53, 19.79], [6.2, 4.43, 20.24], [9.3, 1.33, 20.24], [10.12, 5.24, 20.69], [11.56, 2.14, 20.69], [8.47, 2.15, 22.43], [7.03, 5.25, 22.43], [6.2, 2.96, 22.88], [9.3, 6.06, 22.88], [10.12, 3.76, 23.33], [11.56, 0.66, 23.33], [8.48, 0.66, 25.05], [7.03, 3.77, 25.06], [6.21, 1.46, 25.51], [9.29, 4.58, 25.53], [10.14, 2.29, 25.93], [11.56, 5.39, 25.92], [8.48, 5.26, 27.87], [7.11, 2.16, 27.66], [6.15, 12.3, 28.13], [9.37, 3.01, 28.11], [10.11, 0.72, 28.46], [11.61, 3.89, 28.46], [8.44, 11.07, 6.64], [7.04, 7.97, 6.64], [6.28, 11.95, 7.13], [9.21, 8.85, 7.13], [10.14, 6.58, 7.24], [11.54, 9.68, 7.24], [8.47, 9.58, 9.25], [7.02, 6.48, 9.25], [6.19, 10.38, 9.68], [9.3, 7.29, 9.68], [10.14, 11.22, 10.1], [11.55, 8.11, 10.1], [8.47, 8.06, 11.86], [7.03, 11.16, 11.86], [6.2, 8.87, 12.31], [9.3, 11.97, 12.31], [10.12, 9.67, 12.76], [11.56, 6.57, 12.76], [8.47, 6.59, 14.51], [7.03, 9.69, 14.51], [6.2, 7.39, 14.96], [9.3, 10.49, 14.96], [10.12, 8.2, 15.41], [11.56, 11.3, 15.41], [8.47, 11.31, 17.15], [7.03, 8.21, 17.15], [6.2, 12.11, 17.6], [9.3, 9.01, 17.6], [10.12, 6.72, 18.05], [11.56, 9.82, 18.05], [8.47, 9.83, 19.79], [7.03, 6.73, 19.79], [6.2, 10.63, 20.24], [9.3, 7.53, 20.24], [10.12, 11.44, 20.69], [11.56, 8.34, 20.69], [8.47, 8.35, 22.43], [7.03, 11.45, 22.43], [6.2, 9.16, 22.88], [9.3, 12.26, 22.88], [10.12, 9.96, 23.33], [11.56, 6.86, 23.33], [8.46, 6.86, 25.09], [7.03, 9.94, 25.08], [6.2, 7.68, 25.52], [9.29, 10.77, 25.51], [10.12, 8.48, 25.97], [11.58, 11.57, 25.94], [8.41, 11.44, 27.68], [7.04, 8.33, 27.91], [6.2, 6.08, 28.12], [9.29, 9.19, 28.18], [10.14, 6.99, 28.56], [11.51, 10.03, 28.61], [10.87, 6.92, 53.83], [6.1, 11.17, 52.99], [-0.08, 5.43, 52.74], [9.26, 8.22, 52.65], [3.04, 2.07, 52.41], [7.68, 6.82, 51.28], [1.24, 3.57, 51.75], [5.11, 0.68, 51.88], [10.81, 9.55, 51.27], [1.36, 6.75, 51.29], [4.76, 9.98, 51.41], [10.25, 1.05, 50.88], [1.92, 0.67, 50.77], [10.74, 6.42, 50.93], [4.24, 3.36, 50.67], [7.73, 10.12, 51.59], [6.16, 2.01, 49.87], [12.24, 2.05, 49.9], [-0.07, 8.23, 49.79], [6.13, 8.26, 49.94], [9.52, 11.31, 49.94], [2.7, 5.19, 49.84], [8.89, 5.19, 49.83], [3.26, 11.25, 49.8], [10.64, 3.77, 48.67], [1.55, 9.89, 48.67], [7.65, 0.35, 48.7], [4.55, 6.6, 48.73], [10.68, 9.54, 48.26], [7.76, 6.94, 48.31], [4.49, 0.69, 48.42], [1.57, 3.39, 48.35], [4.79, 9.84, 48.25], [11.04, 0.44, 48.11], [7.4, 3.65, 48.43], [1.3, 6.62, 48.15], [3.02, 8.23, 47.23], [9.22, 2.03, 47.23], [-0.08, 4.83, 46.96], [6.12, 5.42, 46.95], [6.12, 11.62, 46.96], [-0.08, 11.03, 46.95], [3.02, 2.02, 46.68], [9.22, 8.23, 46.68], [1.24, 0.42, 45.68], [7.44, 9.84, 45.67], [11.0, 6.61, 45.68], [4.8, 3.63, 45.68], [7.79, 0.72, 45.56], [10.64, 3.33, 45.56], [1.59, 9.54, 45.56], [4.46, 6.92, 45.56], [7.73, 6.56, 45.21], [4.51, 0.36, 45.22], [10.71, 9.89, 45.21], [1.53, 3.69, 45.22], [-0.07, 8.22, 44.06], [6.12, 8.23, 44.06], [6.12, 2.03, 44.06], [-0.08, 2.03, 44.06], [3.32, 5.12, 44.06], [8.93, 11.33, 44.05], [2.73, 11.33, 44.06], [9.51, 5.12, 44.05], [4.51, 9.89, 42.9], [7.73, 3.7, 42.9], [1.54, 6.56, 42.9], [10.71, 0.36, 42.89], [4.45, 3.33, 42.55], [1.6, 0.72, 42.55], [10.65, 6.92, 42.55], [7.78, 9.54, 42.55], [11.0, 3.63, 42.44], [4.8, 6.61, 42.44], [1.24, 9.84, 42.44], [7.44, 0.42, 42.44], [9.22, 2.03, 41.43], [3.02, 8.23, 41.43], [6.12, 11.03, 41.16], [-0.07, 11.62, 41.15], [-0.07, 5.42, 41.16], [6.12, 4.83, 41.15], [9.22, 8.22, 40.88], [3.02, 2.03, 40.88], [7.43, 6.62, 39.88], [1.25, 3.64, 39.88], [4.8, 0.41, 39.88], [11.0, 9.83, 39.88], [4.45, 9.53, 39.77], [7.79, 3.34, 39.76], [1.6, 6.92, 39.76], [10.65, 0.72, 39.76], [1.54, 0.36, 39.41], [10.71, 6.56, 39.42], [4.51, 3.69, 39.41], [7.73, 9.89, 39.42], [6.12, 2.02, 38.26], [-0.07, 2.03, 38.26], [-0.08, 8.23, 38.26], [6.12, 8.23, 38.26], [9.51, 11.33, 38.26], [2.73, 5.13, 38.25], [8.93, 5.13, 38.26], [3.32, 11.32, 38.26], [10.71, 3.69, 37.1], [1.53, 9.9, 37.1], [7.73, 0.36, 37.1], [4.51, 6.56, 37.09], [10.65, 9.53, 36.75], [7.79, 6.92, 36.75], [4.46, 0.72, 36.75], [1.59, 3.33, 36.75], [4.81, 9.83, 36.64], [11.0, 0.41, 36.64], [7.44, 3.64, 36.64], [1.24, 6.62, 36.64], [3.02, 8.23, 35.63], [9.22, 2.03, 35.63], [-0.08, 4.83, 35.36], [6.12, 5.42, 35.36], [6.12, 11.62, 35.36], [-0.08, 11.03, 35.35], [3.02, 2.02, 35.09], [9.22, 8.23, 35.08], [1.28, 0.41, 33.97], [7.44, 9.82, 34.11], [11.08, 6.64, 34.0], [4.64, 3.75, 34.06], [7.7, 0.68, 33.87], [10.7, 3.36, 34.0], [1.6, 9.51, 33.94], [4.48, 6.98, 33.97], [7.82, 6.53, 33.67], [4.49, 0.34, 33.66], [10.76, 9.82, 33.59], [1.52, 3.74, 33.66], [-0.05, 8.21, 32.49], [6.35, 8.25, 32.37], [5.9, 2.13, 32.55], [0.08, 2.1, 32.32], [3.09, 5.31, 32.49], [8.87, 11.18, 32.5], [2.85, 11.37, 32.34], [9.63, 5.15, 32.5], [4.57, 9.8, 31.32], [7.81, 3.65, 31.91], [1.09, 6.52, 30.96], [10.65, 0.42, 31.78], [4.03, 3.65, 30.87], [1.6, 0.67, 30.54], [8.56, 8.69, 30.88], [10.82, 3.6, 30.94], [4.96, 6.61, 31.04], [1.34, 9.71, 30.96], [8.13, 11.62, 30.18], [9.02, 1.82, 30.28], [3.04, 8.02, 30.27], [12.08, 11.35, 30.35], [6.39, 4.82, 30.23], [6.37, 1.6, 30.2]], "largest_force_eV_per_A": 0.07}, "notes_on_the_results": {"warnings": ["Alone, the slab of OsAs₂ has states deep in its gap, as a face that isn't fully reconstructed does. Its bare levels, the dipole and the work may therefore be far from a real surface's, and so may the line-up where the crystals hardly bond.", "Mg₃P₂'s bare levels, and so the dipole, are those of its partly filled plane, and may be far from a real surface's. So may the line-up, where the crystals hardly bond.", "The joined cell has next to no gap in r²SCAN, so the offsets depend on how the states there are filled.", "The joined cell has rearranged, moving an atom of Mg in Mg₃P₂ by 3.0 Å, and another search could end elsewhere."]}, "run_times": ["structure search with the learned potential PET-MAD and D3 (376 atoms): 953 s on 16 vCPUs (Intel Xeon).", "r²SCAN+rVV10 potentials and edges of a bulk crystal in our DFT code, 2 runs (6 to 40 atoms): 11 to 16 s each on 16 vCPUs (Intel Xeon).", "HSE06 band edges of a bulk crystal in our DFT code, 2 runs (6 to 40 atoms): 9 to 53 s each on 16 vCPUs (AMD EPYC, Intel Xeon).", "r²SCAN+rVV10 relaxation of a slab in our DFT code (376 atoms): 2,840 s on 60 vCPUs (AMD EPYC).", "r²SCAN+rVV10 single point of a slab in our DFT code (376 atoms): 488 s on 60 vCPUs (AMD EPYC).", "r²SCAN+rVV10 relaxation of a slab in our DFT code, 2 runs (160 to 216 atoms): 260 to 948 s each on 16 vCPUs (AMD EPYC).", "r²SCAN+rVV10 single point of a slab in our DFT code, 2 runs (160 to 216 atoms): 102 to 210 s each on 16 vCPUs (AMD EPYC, Intel Xeon)."]}